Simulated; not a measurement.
{"formula": "Cs2BeP2Se6", "space_group": "C2/c", "property": "orbital make-up of the electronic states", "method": {"name": "r²SCAN+rVV10, with Löwdin's projections of the states", "program": "our DFT code", "known_error": "In our tests on 61 crystals, our DFT code and VASP agreed within 0.05 eV on a centre and 1 point on a share nine times in ten, but another choice of orbitals often changes a share by 10 to 60% of itself, and typically moves a centre by 0.1 eV, or by 0.3 for an early metal's d and 0.7 for a metal's p."}, "notes": ["Our DFT code projects the states on free atoms' orbitals, made orthogonal by Löwdin's method, and our own script averages over energy, so counts and shares are approximate.", "A shell's centre is the mean energy of the middle 80% of its filled states, over all its element's atoms, and its marks are the means around their 10% and 90% points. Its count includes its share of the bonds, so a formally empty shell has one too.", "Energies are from the valence-band top, and states are counted down to −17 eV. A shell may have gaps between its marks, so its centre is a mean and needn't be a level. Weight in a distant band can pull a mark far out, and the centre too.", "The shares of the highest filled and the lowest empty state are means over any states that are degenerate with them. Those within 0.3 eV can differ, since a flatter band nearby can outweigh that state.", "The rest of the states lies in shells that aren't named, such as most elements' outer s, or in no orbital, as between the atoms. Most metals' empty p shells aren't projected on, so their neighbours' counts and shares take in part of that weight.", "The empty d shell of Cs isn't projected on, so the other atoms' shares take in part of that weight.", "These states are calculated without spin–orbit coupling, which would split Cs 5p and Se 4p.", "The remaining notes are on the crystal's structure and ground state.", "The gap in r²SCAN+rVV10 is typically 20 to 30% too narrow, by our tests."], "structure": {"cell": {"a": 9.075, "b": 12.127, "c": 12.22, "beta": 108.92}, "sites": [["Cs", "8f", 0.0485, 0.1518, 0.0982], ["Be", "4e", 0, 0.5394, 0.25], ["P", "8f", 0.1246, 0.4728, 0.5348], ["Se", "8f", 0.1007, 0.3401, 0.6526], ["Se", "8f", 0.1686, 0.4178, 0.375], ["Se", "8f", 0.216, 0.0976, 0.8718]], "relaxed_in": "r²SCAN+rVV10", "starting_structure": "a guess, made by putting other elements into another crystal's structure, and relaxing or resizing it with learned potentials"}, "values": {"filled_shells": {"Cs 5p": {"electrons_per_atom": 6.0, "centre_eV": -7.86, "lower_mark_eV": -8.2, "upper_mark_eV": -7.6}, "P 3p": {"electrons_per_atom": 3.0, "centre_eV": null, "lower_mark_eV": null, "upper_mark_eV": -2.4}, "Se 4p": {"electrons_per_atom": 4.5, "centre_eV": -2.02, "lower_mark_eV": -5.5, "upper_mark_eV": -0.4}}, "shares_within_0.3_eV_of_the_valence_band_top_percent": {"Se 4p": 95, "P 3p": 1, "the rest": 3}, "shares_within_0.3_eV_of_the_conduction_band_bottom_percent": {"Se 4p": 54, "P 3p": 9, "the rest": 37}, "shares_of_the_highest_filled_state_percent": {"Se 4p": 97, "P 3p": 1, "the rest": 2}, "shares_of_the_lowest_empty_state_percent": {"Se 4p": 55, "P 3p": 7, "the rest": 38}}, "ground_state": {"method": "r²SCAN+rVV10", "program": "our DFT code", "energy_above_hull_meV_per_atom": 0, "magnetic_order": "none"}, "notes_on_the_results": {"notes": ["Part of P 3p lies far down, among the s bands, which pull its lower mark down to −12.8 eV, and can pull its centre too, which comes out at −6.17 eV, so neither is given as a value.", "The highest energy at which Cs 5p holds most of the states is −7.52 eV, and the next band begins 1.75 eV above that.", "The remaining notes are on the crystal's structure and ground state.", "The crystal's relaxation began in space group P-1 with 22 atoms in the primitive cell, and ended within 0.03 Å of the higher symmetry of space group C2/c."]}, "run_times": {"this_property": ["Our DFT code, r²SCAN+rVV10 single point with density of states (22 atoms, 48 k-points, 320-point k-mesh for the density of states): 3.1 min on 16 vCPUs (Intel Xeon)."]}}